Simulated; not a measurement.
{"series": "Ordered monolayers: R–PO(OH)₂ → RPO₃H* + H*; bare rutile TiO₂(110); 3.49 molecules per nm²", "what_changes": "the tail", "about": "These values are gathered from the members' own records, and the series may have further members that aren't given here. A pair of members is compared in the methods that have both. The methods disagree on it if two put it in opposite orders, each by more than any stated margin, and it's otherwise too close to tell if one is within that margin. Signs are counted likewise. A percentage is null where the mean size is within the margin. Agreement between methods doesn't show that they're right.", "quantities": [{"quantity": "the energy of the equation, per molecule, in eV", "methods_and_checks": ["Plane-wave PAW DFT in VASP 6.6.1, at 0 K with no vibrations. rev-vdW-DF2 relaxed the structures, and r²SCAN+rVV10, optB88-vdW and BEEF-vdW are single points on those. These calculations missed our marks against measured monolayers, as their changes of work function are off by 69 to 87%, mostly too negative, and their energies are unchecked. A second, harder search of 55 random layers found a packing over 0.1 eV lower for 3 of them, by up to 0.3 eV (16%). It moved their changes of work function, which depend strongly on the packing, by about 0.14 eV (12%) on average, and by up to 1.6 eV."], "members": [{"member": "R = ethyl", "note": "Protons moved as it relaxed. In each cell the molecules have given 1 to the face, where by the equation they give 2. The values are of the relaxed structure.", "rev-vdW-DF2": -2.44, "r²SCAN+rVV10": -2.71, "optB88-vdW": -2.66, "BEEF-vdW": -1.78}, {"member": "R = butyl", "note": "Protons moved as it relaxed. In each cell the molecules have given 1 to the face, where by the equation they give 2. The values are of the relaxed structure.", "rev-vdW-DF2": -2.59, "r²SCAN+rVV10": -2.85, "optB88-vdW": -2.87, "BEEF-vdW": -1.9}, {"member": "R = 1H,1H,2H,2H-perfluorohexyl", "note": "Protons moved as it relaxed. In each cell the molecules have given 1 to the face, where by the equation they give 2. The values are of the relaxed structure.", "rev-vdW-DF2": -2.63, "r²SCAN+rVV10": -2.95, "optB88-vdW": -3.01, "BEEF-vdW": -2.09}, {"member": "R = benzyl", "note": "Protons moved as it relaxed. In each cell the molecules have given 1 to the face, where by the equation they give 2. The values are of the relaxed structure.", "rev-vdW-DF2": -2.64, "r²SCAN+rVV10": -2.92, "optB88-vdW": -2.96, "BEEF-vdW": -1.93}, {"member": "R = octyl", "note": "Protons moved as it relaxed. In each cell the molecules have given 1 to the face, where by the equation they give 2. The values are of the relaxed structure.", "rev-vdW-DF2": -2.93, "r²SCAN+rVV10": -3.2, "optB88-vdW": -3.35, "BEEF-vdW": -2.21}, {"member": "R = 1H,1H,2H,2H-perfluorodecyl", "rev-vdW-DF2": -2.77, "r²SCAN+rVV10": -3.13, "optB88-vdW": -3.33, "BEEF-vdW": -2.32}, {"member": "R = 11-aminoundecyl", "note": "Protons moved as it relaxed. In each cell the molecules have given 1 to the face, where by the equation they give 2. The values are of the relaxed structure.", "rev-vdW-DF2": -3.3, "r²SCAN+rVV10": -3.58, "optB88-vdW": -3.86, "BEEF-vdW": -2.52}, {"member": "R = 11-hydroxyundecyl", "note": "Protons moved as it relaxed. In each cell the molecules have given 1 to the face, where by the equation they give 2. The values are of the relaxed structure.", "rev-vdW-DF2": -3.35, "r²SCAN+rVV10": -3.63, "optB88-vdW": -3.89, "BEEF-vdW": -2.52}, {"member": "R = undec-10-enyl", "note": "Protons moved as it relaxed. In each cell the molecules have given 1 to the face, where by the equation they give 2. The values are of the relaxed structure.", "rev-vdW-DF2": -3.13, "r²SCAN+rVV10": -3.41, "optB88-vdW": -3.64, "BEEF-vdW": -2.38}, {"member": "R = undecyl", "note": "Protons moved as it relaxed. In each cell the molecules have given 1 to the face, where by the equation they give 2. The values are of the relaxed structure.", "rev-vdW-DF2": -3.17, "r²SCAN+rVV10": -3.45, "optB88-vdW": -3.7, "BEEF-vdW": -2.4}, {"member": "R = 12,12,12-trifluorododecyl", "note": "Protons moved as it relaxed. In each cell the molecules have given 1 to the face, where by the equation they give 2. The values are of the relaxed structure.", "rev-vdW-DF2": -3.3, "r²SCAN+rVV10": -3.59, "optB88-vdW": -3.89, "BEEF-vdW": -2.56}, {"member": "R = biphenyl-4-yl", "note": "Protons moved as it relaxed. In each cell the molecules have given 1 to the face, where by the equation they give 2. The values are of the relaxed structure.", "rev-vdW-DF2": -2.98, "r²SCAN+rVV10": -3.27, "optB88-vdW": -3.4, "BEEF-vdW": -2.23}, {"member": "R = dodecyl", "note": "Protons moved as it relaxed. In each cell the molecules have given 1 to the face, where by the equation they give 2. The values are of the relaxed structure.", "rev-vdW-DF2": -3.28, "r²SCAN+rVV10": -3.55, "optB88-vdW": -3.85, "BEEF-vdW": -2.5}, {"member": "R = octadecyl", "note": "Protons moved as it relaxed. In each cell the molecules have given 1 to the face, where by the equation they give 2. The values are of the relaxed structure.", "rev-vdW-DF2": -3.83, "r²SCAN+rVV10": -4.09, "optB88-vdW": -4.6, "BEEF-vdW": -2.95}], "agreement": {"margin": 0.1, "all methods": {"on_each_member's_sign": {"agree": 14, "disagree": 0}, "on_each_pair's_order": {"agree": 75, "disagree": 1, "too_close_to_tell": 15}}, "r²SCAN+rVV10 against rev-vdW-DF2": {"on_each_member's_sign": {"agree": 14, "disagree": 0}, "on_each_pair's_order": {"agree": 78, "disagree": 0, "too_close_to_tell": 13}, "mean_difference": -0.285, "mean_absolute_difference_as_percent_of_the_mean_size": 9.4, "mean_absolute_difference_in_changes_between_members_as_percent_of_their_mean_size": 5.8}, "optB88-vdW against rev-vdW-DF2": {"on_each_member's_sign": {"agree": 14, "disagree": 0}, "on_each_pair's_order": {"agree": 78, "disagree": 0, "too_close_to_tell": 13}, "mean_difference": -0.476, "mean_absolute_difference_as_percent_of_the_mean_size": 15.8, "mean_absolute_difference_in_changes_between_members_as_percent_of_their_mean_size": 37.4}, "BEEF-vdW against rev-vdW-DF2": {"on_each_member's_sign": {"agree": 14, "disagree": 0}, "on_each_pair's_order": {"agree": 75, "disagree": 1, "too_close_to_tell": 15}, "mean_difference": 0.718, "mean_absolute_difference_as_percent_of_the_mean_size": 23.7, "mean_absolute_difference_in_changes_between_members_as_percent_of_their_mean_size": 26.9}}}, {"quantity": "the change of work function, in eV", "methods_and_checks": ["Plane-wave PAW DFT in VASP 6.6.1, at 0 K with no vibrations. rev-vdW-DF2 relaxed the structures, and r²SCAN+rVV10, optB88-vdW and BEEF-vdW are single points on those. These calculations missed our marks against measured monolayers, as their changes of work function are off by 69 to 87%, mostly too negative, and their energies are unchecked. A second, harder search of 55 random layers found a packing over 0.1 eV lower for 3 of them, by up to 0.3 eV (16%). It moved their changes of work function, which depend strongly on the packing, by about 0.14 eV (12%) on average, and by up to 1.6 eV."], "members": [{"member": "R = ethyl", "note": "Protons moved as it relaxed. In each cell the molecules have given 1 to the face, where by the equation they give 2. The values are of the relaxed structure.", "rev-vdW-DF2": -1.64, "r²SCAN+rVV10": -1.65, "optB88-vdW": -1.63, "BEEF-vdW": -1.58}, {"member": "R = butyl", "note": "Protons moved as it relaxed. In each cell the molecules have given 1 to the face, where by the equation they give 2. The values are of the relaxed structure.", "rev-vdW-DF2": -1.44, "r²SCAN+rVV10": -1.45, "optB88-vdW": -1.43, "BEEF-vdW": -1.38}, {"member": "R = 1H,1H,2H,2H-perfluorohexyl", "note": "Protons moved as it relaxed. In each cell the molecules have given 1 to the face, where by the equation they give 2. The values are of the relaxed structure.", "rev-vdW-DF2": 0.1, "r²SCAN+rVV10": 0.09, "optB88-vdW": 0.11, "BEEF-vdW": 0.18}, {"member": "R = benzyl", "note": "Protons moved as it relaxed. In each cell the molecules have given 1 to the face, where by the equation they give 2. The values are of the relaxed structure.", "rev-vdW-DF2": -1.5, "r²SCAN+rVV10": -1.52, "optB88-vdW": -1.5, "BEEF-vdW": -1.44}, {"member": "R = octyl", "note": "Protons moved as it relaxed. In each cell the molecules have given 1 to the face, where by the equation they give 2. The values are of the relaxed structure.", "rev-vdW-DF2": -1.47, "r²SCAN+rVV10": -1.49, "optB88-vdW": -1.47, "BEEF-vdW": -1.42}, {"member": "R = 1H,1H,2H,2H-perfluorodecyl", "rev-vdW-DF2": 0.78, "r²SCAN+rVV10": 0.82, "optB88-vdW": 0.8, "BEEF-vdW": 0.89}, {"member": "R = 11-aminoundecyl", "note": "Protons moved as it relaxed. In each cell the molecules have given 1 to the face, where by the equation they give 2. The values are of the relaxed structure.", "rev-vdW-DF2": -2.3, "r²SCAN+rVV10": -2.33, "optB88-vdW": -2.3, "BEEF-vdW": -2.21}, {"member": "R = 11-hydroxyundecyl", "note": "Protons moved as it relaxed. In each cell the molecules have given 1 to the face, where by the equation they give 2. The values are of the relaxed structure.", "rev-vdW-DF2": -1.62, "r²SCAN+rVV10": -1.64, "optB88-vdW": -1.62, "BEEF-vdW": -1.56}, {"member": "R = undec-10-enyl", "note": "Protons moved as it relaxed. In each cell the molecules have given 1 to the face, where by the equation they give 2. The values are of the relaxed structure.", "rev-vdW-DF2": -1.28, "r²SCAN+rVV10": -1.28, "optB88-vdW": -1.28, "BEEF-vdW": -1.22}, {"member": "R = undecyl", "note": "Protons moved as it relaxed. In each cell the molecules have given 1 to the face, where by the equation they give 2. The values are of the relaxed structure.", "rev-vdW-DF2": -1.41, "r²SCAN+rVV10": -1.43, "optB88-vdW": -1.41, "BEEF-vdW": -1.36}, {"member": "R = 12,12,12-trifluorododecyl", "note": "Protons moved as it relaxed. In each cell the molecules have given 1 to the face, where by the equation they give 2. The values are of the relaxed structure.", "rev-vdW-DF2": -0.52, "r²SCAN+rVV10": -0.53, "optB88-vdW": -0.52, "BEEF-vdW": -0.46}, {"member": "R = biphenyl-4-yl", "note": "Protons moved as it relaxed. In each cell the molecules have given 1 to the face, where by the equation they give 2. The values are of the relaxed structure.", "rev-vdW-DF2": -1.79, "r²SCAN+rVV10": -1.82, "optB88-vdW": -1.79, "BEEF-vdW": -1.74}, {"member": "R = dodecyl", "note": "Protons moved as it relaxed. In each cell the molecules have given 1 to the face, where by the equation they give 2. The values are of the relaxed structure.", "rev-vdW-DF2": -1.46, "r²SCAN+rVV10": -1.48, "optB88-vdW": -1.46, "BEEF-vdW": -1.41}, {"member": "R = octadecyl", "note": "Protons moved as it relaxed. In each cell the molecules have given 1 to the face, where by the equation they give 2. The values are of the relaxed structure.", "rev-vdW-DF2": -1.4, "r²SCAN+rVV10": -1.42, "optB88-vdW": -1.4, "BEEF-vdW": -1.35}], "agreement": {"margin": 0.3, "all methods": {"on_each_member's_sign": {"agree": 13, "disagree": 0, "too_close_to_tell": 1}, "on_each_pair's_order": {"agree": 54, "disagree": 0, "too_close_to_tell": 37}}, "r²SCAN+rVV10 against rev-vdW-DF2": {"on_each_member's_sign": {"agree": 13, "disagree": 0, "too_close_to_tell": 1}, "on_each_pair's_order": {"agree": 54, "disagree": 0, "too_close_to_tell": 37}, "mean_difference": -0.0129, "mean_absolute_difference_as_percent_of_the_mean_size": 1.4, "mean_absolute_difference_in_changes_between_members_as_percent_of_their_mean_size": 2.0}, "optB88-vdW against rev-vdW-DF2": {"on_each_member's_sign": {"agree": 13, "disagree": 0, "too_close_to_tell": 1}, "on_each_pair's_order": {"agree": 54, "disagree": 0, "too_close_to_tell": 37}, "mean_difference": 0.00357, "mean_absolute_difference_as_percent_of_the_mean_size": 0.3, "mean_absolute_difference_in_changes_between_members_as_percent_of_their_mean_size": 0.7}, "BEEF-vdW against rev-vdW-DF2": {"on_each_member's_sign": {"agree": 13, "disagree": 0, "too_close_to_tell": 1}, "on_each_pair's_order": {"agree": 54, "disagree": 0, "too_close_to_tell": 37}, "mean_difference": 0.0636, "mean_absolute_difference_as_percent_of_the_mean_size": 4.8, "mean_absolute_difference_in_changes_between_members_as_percent_of_their_mean_size": 2.2}}}]}